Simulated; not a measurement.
{"material": "Pnma PdGe(101) on P-4m2 HgCdTe₂(100) [zincblende (110)]", "family": "metals on semiconductors and insulators", "design": {"substrate": "HgCdTe2", "film": "PdGe", "fit": 1}, "method": "One abrupt interface between two stoichiometric slabs in vacuum, at 0 K, with the film strained to the substrate. Indices are on the axes of each space group's standard setting. Each crystal was relaxed beforehand in r²SCAN+rVV10 in VASP. The learned potential PET-MAD ranked its faces and endings, and with D3 chose the arrangement, and but for magnetic metals and some other magnets set the film's thinning and inner displacements and each slab's far face, which DFT holds as they are. r²SCAN+rVV10 in our DFT code (PAW, 480 eV, dipole correction) relaxed up to 6 Å on each side of the interface, and the same atoms of each slab alone, for up to three pairs of endings. The values are those of the pair with the highest work of separation less the cost of its two cuts, which is the potential's less what the bare slabs gain in DFT. Band edges are those of the unstrained bulk crystals in HSE06, plus any spin–orbit shift from r²SCAN in VASP, lined up by the atoms' potentials in each slab's middle, and followed to the interface along any field there.", "check_against_measurements": {"summary": "The barriers were compared with published measurements on 249 pairs, whatever face was measured and with a pair's two barriers related by its measured gap, and were 0.45 eV off for electrons and 0.53 for holes (root mean square), with the largest misses on wide gaps. Their differences between two substrates under one metal beat predicting none, though for electrons only narrowly without the gaps of over 5 eV, but those between two metals on one substrate didn't: they were 0.44 eV off against 0.38, though 70% of those measured at 0.2 eV or more had the right sign. The works were compared with those of 62 pairs, mostly from liquid drops on ceramics or glass and then raised by 28% (the median by which the solid metals' calculated surface energies exceed their liquids' measured surface tensions), and were 0.76 J/m² too high on average, most of all on nitrides, SiC and diamond, and their differences were worse than predicting none (1.04 against 0.54 J/m²). The dipole is unchecked. Where two metals' barriers were calculated to differ by 0.65 eV or more, the measured difference was typically a third of that, so a ranking of metals is the calculation's, and may not hold in real contacts. The 25 electron barriers that were calculated at 0.6 eV or less, with 1.5 eV or more for holes, were 0.5 eV too low on average. About a fifth of the library was added after this comparison: most of its magnets, ordered alloys and semimetals, every crystal of over 24 atoms, and those with Pr, Nd or a noble gas. Eleven electron barriers with those metals, seven of them Cr's, were then 0.77 eV off, or 0.43 without Cr on BN, which was 2.2 eV too low. Three more were stopped unfinished.", "properties": {"electron barrier": {"bar": "missed, with an error in a change of substrate of 0.63 eV, against a bar of 0.40 and 1.31 for predicting no change", "least_change_taken_as_resolved": "0.65 eV"}, "hole barrier": {"bar": "missed, with an error in a change of substrate of 0.80 eV, against a bar of 0.40 and 1.71 for predicting no change", "least_change_taken_as_resolved": "0.8 eV"}}, "failed": {"a barrier's change between two metals on one substrate": "an error of 0.44 eV, against a bar of 0.40 and 0.38 for predicting no change", "work of separation": "an error in a change of 1.04 J/m², against a bar of 0.45 and 0.54 for predicting no change"}}, "known_limit": "Against measurements of liquid metals on crystals with a gap, this method's works of separation did worse than predicting no change. They are those of ideal, clean faces, and can be many times the measured ones, above all on diamond, SiC and nitrides.", "warnings": ["Spin–orbit coupling may close or invert HgCdTe₂'s gap, which these edges don't allow for, so they may be out by a few tenths of an eV.", "Under this face, HgCdTe₂'s ordered cell has planes with unlike shares of Hg and Cd, where a random alloy's are alike. So its bare levels and the values belong to this ordering and ending, and needn't be the alloy's.", "HgCdTe₂ is a small ordered cell, which stands for a crystal whose mixed atoms are usually disordered. Its gap and band edges may differ from a random one's by a few tenths of an eV.", "Nothing tests how far the two crystals would react in time, or whether this interface could be grown. Other faces, endings or oxygen contents can give very different values."], "caution": "Some of these results are doubtful; see the notes after them.", "substrate": {"formula": "HgCdTe2", "space_group": "P-4m2", "lattice_lengths_A": [4.609, 4.609, 6.555], "face": "(100)", "cells_in_the_ending": 1, "outer_planes_before_relaxing": "HgTe, CdTe at 2.3 Å", "on_the_relaxed_bare_face": "each element's outermost atom lies at a depth of 0.0 Å for Te, 0.8 Å for Hg and 2.4 Å for Cd", "hse06_gap_eV": 0.43, "r2scan_rvv10_gap_without_spin_orbit_coupling_eV": 0.29, "spin_orbit_coupling_included": true, "bare_ionisation_energy_eV": 5.2, "bare_electron_affinity_eV": 4.77}, "film": {"formula": "PdGe", "space_group": "Pnma", "lattice_lengths_A": [5.766, 3.518, 6.301], "face": "(101)", "cells_in_the_ending": 1, "outer_planes_before_relaxing": "Pd₂Ge, Ge at 0.9 Å, Ge at 1.8 Å, Pd₂Ge at 2.6 Å", "on_the_relaxed_bare_face": "each element's outermost atom lies at a depth of 0.0 Å for Ge and 0.0 Å for Pd", "note": "The lattice lengths are the unstrained crystal's, and the bare levels the strained film's.", "bare_work_function_eV": 4.7}, "fit": "4 cells of PdGe(101) on 4 of HgCdTe₂(100), with [11-1] along [010], in 120.8 Å² and 176 atoms; the film is strained by +3.2% and −2.6% in the plane and +0.4% along its normal", "values": {"electron_barrier_eV": -0.26, "hole_barrier_eV": 0.7, "work_of_separation_J_per_m2": 0.96, "shortest_distance_across_A": 2.64, "interface_dipole_eV": 0.19}, "standard_errors": {"work_of_separation_J_per_m2": 0.02, "electron_barrier_eV": 0.27, "hole_barrier_eV": 0.27, "interface_dipole_eV": 0.28, "shortest_distance_across_A": 0.01}, "definitions": {"electron_barrier_eV": "The substrate's conduction edge less the Fermi level.", "hole_barrier_eV": "The Fermi level less the substrate's valence edge.", "work_of_separation_J_per_m2": "The energy to part the interface into two relaxed slabs, with the film still strained.", "shortest_distance_across_A": "The shortest distance between an atom of the substrate and one of the film.", "interface_dipole_eV": "How far joining raises the film's levels against the substrate's, from where a common vacuum level puts them.", "standard_errors": "Rough allowances for tied endings, a field in a slab, charge in r²SCAN's bands or a semimetal's gap on the k-mesh. They aren't statistical, and leave out the method's own error."}, "search": ["the learned potential PET-MAD, with D3's dispersion, relaxed 64 placings of 4 pairs of endings, and has a work of separation of 0.96 J/m² for this one", "HgCdTe₂ ends, before relaxing and in one cell of its face, in HgTe, CdTe at 2.3 Å", "PdGe ends, before relaxing and in one cell of its face, in Pd₂Ge, Ge at 0.9 Å, Ge at 1.8 Å, Pd₂Ge at 2.6 Å", "HgCdTe₂'s indices are on its ordered cell's axes, and its (100) is the (110) face of its parent zincblende"], "other_endings": ["in the same DFT with HgCdTe₂ ending in CdTe, HgTe at 2.3 Å, which ranks 0.05 J/m² behind: electron barrier −0.34 eV, hole barrier 0.77 eV, dipole +0.37 eV and work of separation 0.92 J/m², with a bare ionisation energy of 5.10 eV for HgCdTe₂ and Pd–Cd nearest across (its joined cell's furthest atom, of Cd, moved 1.35 Å; less sure, for charge in r²SCAN's own bands, a negative barrier and a rearranged joined cell)", "in the same DFT with PdGe ending in Ge, Pd₂Ge at 0.8 Å, Pd₂Ge at 2.5 Å, which ranks 0.23 J/m² behind: electron barrier −0.28 eV, hole barrier 0.72 eV, dipole +0.26 eV and work of separation 0.72 J/m², with a bare work function of 4.75 eV for PdGe and Pd–Hg nearest across (its joined cell's furthest atom, of Hg, moved 1.68 Å; less sure, for charge in r²SCAN's own bands, a negative barrier, a rearranged joined cell and a rearranged bare slab)", "another pair of endings ties with the first, in this ranking or in the potential's alone, so its values could have come first"], "bonding": "shortest distance across 2.64 Å (Pd–Hg, the film's atom first); contacts within 1.17 times their covalent radii and 0.7 Å of both atoms' shortest: Pd–Hg 5.0 per nm² at 2.64–2.80 Å, Pd–Te 6.6 per nm² at 2.69–3.02 Å, Ge–Te 0.8 per nm² at 3.01 Å", "structure": {"cell_A": [[-9.218, 0.0, 0.0], [-4.609, -13.11, 0.0], [0.0, 0.0, 48.0]], "symbols": "Cd Te Hg Te Cd Te Hg Te Cd Te Hg Te Cd Te Hg Te Cd Te Hg Te Cd Te Hg Te Cd Te Hg Te Cd Te Hg Te Cd Te Hg Te Cd Te Hg Te Cd Te Hg Te Cd Te Hg Te Cd Te Hg Te Cd Te Hg Te Cd Te Hg Te Cd Te Hg Te Cd Te Hg Te Cd Te Hg Te Cd Te Hg Te Cd Te Hg Te Pd Pd Ge Ge Ge Ge Pd Pd Pd Pd Ge Ge Ge Ge Pd Pd Pd Pd Ge Ge Ge Ge Pd Pd Pd Pd Ge Ge Ge Ge Pd Pd Pd Pd Ge Ge Ge Ge Pd Pd Pd Pd Ge Ge Ge Ge Pd Pd Pd Pd Ge Ge Ge Ge Pd Pd Pd Pd Ge Ge Ge Ge Pd Pd Pd Pd Ge Ge Ge Ge Pd Pd Pd Pd Ge Ge Ge Ge Pd Pd Pd Pd Ge Ge Ge Ge Pd Pd Pd Pd Ge Ge Ge Ge Pd Pd", "substrate_atoms": 80, "positions_from_the_learned_potential_A": [[-6.91, -3.71, 7.73], [-9.21, -5.04, 6.91], [-9.22, -6.44, 9.33], [-6.91, -1.58, 9.5], [-6.91, -3.28, 11.75], [-9.22, -4.91, 11.75], [-9.22, -6.56, 14.06], [-6.91, -1.65, 14.06], [-6.91, -3.28, 16.36], [-9.22, -4.91, 16.36], [-9.22, -6.56, 18.67], [-6.91, -1.65, 18.67], [-6.91, -3.28, 20.97], [-9.22, -4.91, 20.97], [-9.22, -6.56, 23.28], [-6.91, -1.65, 23.28], [-6.77, -3.07, 25.66], [-9.12, -4.71, 25.43], [-8.76, -5.21, 28.12], [-7.53, -1.76, 28.07], [-2.3, -3.71, 7.73], [-4.61, -5.04, 6.91], [-4.61, -6.44, 9.33], [-2.3, -1.58, 9.5], [-2.3, -3.28, 11.75], [-4.61, -4.91, 11.75], [-4.61, -6.56, 14.06], [-2.3, -1.65, 14.06], [-2.3, -3.28, 16.36], [-4.61, -4.91, 16.36], [-4.61, -6.56, 18.67], [-2.3, -1.65, 18.67], [-2.3, -3.28, 20.97], [-4.61, -4.91, 20.97], [-4.61, -6.56, 23.28], [-2.3, -1.65, 23.28], [-2.22, -3.15, 25.65], [-4.54, -4.8, 25.51], [-4.87, -6.42, 27.67], [-3.39, -1.68, 27.79], [-6.91, -10.26, 7.73], [-9.21, -11.6, 6.91], [-9.22, -12.99, 9.33], [-6.91, -8.14, 9.5], [-6.91, -9.83, 11.75], [-9.22, -11.46, 11.75], [-4.61, 0.0, 14.06], [-6.91, -8.2, 14.06], [-6.91, -9.83, 16.36], [-9.22, -11.46, 16.36], [-4.61, 0.0, 18.67], [-6.91, -8.2, 18.67], [-6.91, -9.83, 20.97], [-9.22, -11.46, 20.97], [-4.61, 0.0, 23.28], [-6.91, -8.2, 23.28], [-6.79, -9.89, 25.52], [-9.15, -11.44, 25.55], [-9.97, -12.02, 28.18], [-6.75, -8.51, 27.98], [-11.52, -10.26, 7.73], [-4.61, -11.6, 6.91], [-4.61, -12.99, 9.33], [-11.52, -8.14, 9.5], [-11.52, -9.83, 11.75], [-4.61, -11.46, 11.75], [0.0, 0.0, 14.06], [-11.52, -8.2, 14.06], [-11.52, -9.83, 16.36], [-4.61, -11.46, 16.36], [0.0, 0.0, 18.67], [-11.52, -8.2, 18.67], [-11.52, -9.83, 20.97], [-4.61, -11.46, 20.97], [0.0, 0.0, 23.28], [-11.52, -8.2, 23.28], [-11.44, -9.77, 25.63], [-4.52, -11.55, 25.67], [-0.81, -0.34, 27.59], [-10.83, -8.29, 28.05], [-4.02, -3.25, 40.98], [-8.66, -3.25, 40.96], [-1.75, -4.27, 41.09], [-6.33, -2.25, 40.52], [-4.99, -4.75, 39.36], [-10.76, -6.08, 38.77], [-2.64, -3.81, 38.51], [-7.24, -3.79, 38.5], [-9.54, -4.73, 36.92], [-4.91, -4.74, 36.87], [-6.08, -2.42, 36.73], [-2.65, -3.74, 36.07], [-10.47, -6.24, 35.12], [-5.93, -4.24, 34.52], [-7.04, -1.91, 34.31], [-3.58, -5.22, 34.3], [-4.76, -3.0, 32.65], [-10.51, -6.18, 32.69], [-2.41, -3.89, 32.4], [-7.05, -1.93, 31.83], [-5.59, -4.43, 30.58], [-2.34, -5.63, 30.19], [-3.35, -3.21, 30.1], [-7.94, -3.51, 30.1], [-7.47, -13.08, 40.98], [-12.12, -13.09, 40.96], [-0.59, -0.99, 41.09], [-9.79, -12.09, 40.52], [-3.83, -1.47, 39.36], [-9.6, -2.8, 38.77], [-1.49, -0.53, 38.51], [-6.09, -0.52, 38.5], [-8.39, -1.46, 36.92], [-3.76, -1.47, 36.87], [-9.54, -12.25, 36.73], [-1.5, -0.46, 36.07], [-9.31, -2.96, 35.12], [-4.71, -1.01, 34.43], [-10.52, -11.84, 34.34], [-2.42, -1.97, 34.25], [-8.12, -12.63, 32.66], [-9.28, -2.93, 32.69], [-1.21, -0.58, 32.41], [-10.47, -11.74, 31.87], [-4.54, -1.09, 30.91], [-0.99, -2.53, 30.32], [-2.16, -0.3, 30.1], [-6.78, -0.09, 30.13], [-6.32, -9.8, 40.98], [-10.97, -9.81, 40.96], [-4.05, -10.83, 41.09], [-8.64, -8.81, 40.52], [-7.29, -11.3, 39.36], [-13.06, -12.63, 38.77], [-4.95, -10.36, 38.51], [-9.55, -10.35, 38.5], [-11.85, -11.29, 36.92], [-7.21, -11.3, 36.87], [-8.38, -8.98, 36.73], [-4.96, -10.29, 36.07], [-12.77, -12.79, 35.12], [-8.22, -10.83, 34.52], [-9.36, -8.49, 34.32], [-5.87, -11.79, 34.28], [-7.08, -9.58, 32.66], [-12.76, -12.71, 32.65], [-4.74, -10.45, 32.39], [-9.37, -8.54, 31.84], [-7.88, -11.04, 30.6], [-4.52, -12.15, 30.18], [-5.66, -9.84, 30.1], [-10.26, -10.09, 30.12], [-5.17, -6.52, 40.98], [-9.81, -6.53, 40.96], [-2.9, -7.55, 41.09], [-7.48, -5.53, 40.52], [-6.14, -8.03, 39.36], [-11.91, -9.36, 38.77], [-3.8, -7.08, 38.51], [-8.4, -7.07, 38.5], [-10.7, -8.01, 36.92], [-6.06, -8.02, 36.87], [-7.23, -5.7, 36.73], [-3.8, -7.01, 36.07], [-11.62, -9.52, 35.12], [-7.03, -7.57, 34.44], [-8.22, -5.28, 34.33], [-4.75, -8.55, 34.26], [-5.87, -6.04, 32.72], [-11.64, -9.48, 32.67], [-3.56, -7.16, 32.5], [-8.2, -5.21, 31.84], [-6.91, -7.67, 30.91], [-3.34, -8.94, 30.09], [-4.6, -6.75, 30.31], [-9.26, -6.72, 30.22]], "relaxed_positions_A": [[-6.91, -3.71, 7.73], [-9.21, -5.04, 6.91], [-9.22, -6.44, 9.33], [-6.91, -1.58, 9.5], [-6.91, -3.28, 11.75], [-9.22, -4.91, 11.75], [-9.22, -6.56, 14.06], [-6.91, -1.65, 14.06], [-6.91, -3.28, 16.36], [-9.22, -4.91, 16.36], [-9.22, -6.56, 18.67], [-6.91, -1.65, 18.67], [-6.91, -3.28, 20.97], [-9.22, -4.91, 20.97], [-9.22, -6.56, 23.28], [-6.91, -1.65, 23.28], [-6.75, -3.22, 25.62], [-9.19, -4.7, 25.36], [-8.7, -5.38, 27.99], [-7.76, -1.83, 27.94], [-2.3, -3.71, 7.73], [-4.61, -5.04, 6.91], [-4.61, -6.44, 9.33], [-2.3, -1.58, 9.5], [-2.3, -3.28, 11.75], [-4.61, -4.91, 11.75], [-4.61, -6.56, 14.06], [-2.3, -1.65, 14.06], [-2.3, -3.28, 16.36], [-4.61, -4.91, 16.36], [-4.61, -6.56, 18.67], [-2.3, -1.65, 18.67], [-2.3, -3.28, 20.97], [-4.61, -4.91, 20.97], [-4.61, -6.56, 23.28], [-2.3, -1.65, 23.28], [-2.32, -3.19, 25.66], [-4.53, -4.98, 25.6], [-3.85, -7.06, 27.45], [-3.73, -1.75, 27.71], [-6.91, -10.26, 7.73], [-9.21, -11.6, 6.91], [-9.22, -12.99, 9.33], [-6.91, -8.14, 9.5], [-6.91, -9.83, 11.75], [-9.22, -11.46, 11.75], [-4.61, 0.0, 14.06], [-6.91, -8.2, 14.06], [-6.91, -9.83, 16.36], [-9.22, -11.46, 16.36], [-4.61, 0.0, 18.67], [-6.91, -8.2, 18.67], [-6.91, -9.83, 20.97], [-9.22, -11.46, 20.97], [-4.61, 0.0, 23.28], [-6.91, -8.2, 23.28], [-6.74, -9.83, 25.57], [-9.08, -11.45, 25.55], [-10.15, -12.07, 28.11], [-6.56, -8.1, 27.85], [-11.52, -10.26, 7.73], [-4.61, -11.6, 6.91], [-4.61, -12.99, 9.33], [-11.52, -8.14, 9.5], [-11.52, -9.83, 11.75], [-4.61, -11.46, 11.75], [0.0, 0.0, 14.06], [-11.52, -8.2, 14.06], [-11.52, -9.83, 16.36], [-4.61, -11.46, 16.36], [0.0, 0.0, 18.67], [-11.52, -8.2, 18.67], [-11.52, -9.83, 20.97], [-4.61, -11.46, 20.97], [0.0, 0.0, 23.28], [-11.52, -8.2, 23.28], [-11.43, -9.92, 25.51], [-4.55, -11.56, 25.67], [-1.03, -0.46, 27.51], [-10.55, -8.27, 27.81], [-4.36, -3.3, 40.83], [-9.01, -3.3, 40.81], [-2.09, -4.32, 40.94], [-6.68, -2.3, 40.36], [-5.33, -4.8, 39.21], [-11.1, -6.13, 38.62], [-2.99, -3.86, 38.36], [-7.59, -3.84, 38.35], [-9.89, -4.78, 36.76], [-5.25, -4.79, 36.72], [-6.42, -2.47, 36.57], [-3.0, -3.78, 35.92], [-10.81, -6.29, 34.97], [-6.26, -4.32, 34.34], [-7.4, -1.99, 34.15], [-3.93, -5.29, 34.11], [-5.08, -3.02, 32.5], [-10.85, -6.24, 32.51], [-2.75, -3.92, 32.28], [-7.37, -1.97, 31.66], [-5.96, -4.47, 30.49], [-2.62, -5.7, 30.09], [-3.69, -3.39, 29.93], [-8.3, -3.54, 29.95], [-7.82, -13.13, 40.83], [-12.46, -13.14, 40.81], [-0.94, -1.04, 40.94], [-10.13, -12.14, 40.36], [-4.18, -1.52, 39.21], [-9.95, -2.85, 38.62], [-1.84, -0.58, 38.36], [-6.44, -0.57, 38.35], [-8.74, -1.51, 36.76], [-4.1, -1.52, 36.72], [-9.88, -12.3, 36.57], [-1.85, -0.51, 35.92], [-9.66, -3.01, 34.97], [-5.07, -1.05, 34.29], [-10.88, -11.87, 34.17], [-2.77, -2.0, 34.08], [-8.48, -12.7, 32.46], [-9.62, -2.97, 32.5], [-1.57, -0.63, 32.24], [-10.81, -11.75, 31.7], [-4.84, -1.18, 30.71], [-1.36, -2.57, 30.14], [-2.47, -0.26, 29.89], [-7.08, -0.12, 29.97], [-6.67, -9.85, 40.83], [-11.31, -9.86, 40.81], [-4.39, -10.88, 40.94], [-8.98, -8.86, 40.36], [-7.63, -11.35, 39.21], [-13.41, -12.68, 38.62], [-5.29, -10.41, 38.36], [-9.89, -10.4, 38.35], [-12.19, -11.34, 36.76], [-7.56, -11.35, 36.72], [-8.73, -9.03, 36.57], [-5.3, -10.34, 35.92], [-13.11, -12.84, 34.97], [-8.56, -10.9, 34.36], [-9.71, -8.57, 34.16], [-6.23, -11.87, 34.11], [-7.41, -9.61, 32.53], [-13.1, -12.79, 32.47], [-5.1, -10.5, 32.27], [-9.72, -8.61, 31.69], [-8.31, -11.03, 30.47], [-4.8, -12.18, 30.04], [-6.08, -9.96, 29.93], [-10.7, -10.04, 29.91], [-5.52, -6.57, 40.83], [-10.16, -6.58, 40.81], [-3.24, -7.6, 40.94], [-7.83, -5.58, 40.36], [-6.48, -8.07, 39.21], [-12.25, -9.4, 38.62], [-4.14, -7.13, 38.36], [-8.74, -7.12, 38.35], [-11.04, -8.06, 36.76], [-6.41, -8.07, 36.72], [-7.58, -5.75, 36.57], [-4.15, -7.06, 35.92], [-11.96, -9.57, 34.97], [-7.38, -7.62, 34.3], [-8.57, -5.32, 34.16], [-5.09, -8.58, 34.1], [-6.21, -6.14, 32.5], [-11.98, -9.53, 32.5], [-3.92, -7.2, 32.3], [-8.54, -5.25, 31.69], [-7.25, -7.76, 30.75], [-3.76, -9.11, 30.12], [-4.9, -6.81, 30.03], [-9.56, -6.79, 30.06]], "largest_force_eV_per_A": 0.017}, "notes_on_the_results": {"warnings": ["The Fermi level has reached r²SCAN's own conduction band, whose carriers hold it back, so the barriers are less sure. The edges are read just behind the relaxed atoms.", "A negative barrier's size isn't reliable, since the edges were corrected after the charge had settled, and the k-mesh misses the band's extremum. It means that there is little or no barrier, and that the other is about the gap.", "The joined cell has rearranged, moving an atom of Te in HgCdTe₂ by 1.4 Å, and another search could end elsewhere."]}, "run_times": ["structure search with the learned potential PET-MAD and D3 (176 atoms): 269 s on 16 vCPUs (Intel Xeon).", "r²SCAN+rVV10 potentials and edges of a bulk crystal in our DFT code (4 atoms): 4 s on 16 vCPUs (AMD EPYC).", "HSE06 band edges of a bulk crystal in our DFT code (4 atoms): 8 s on 16 vCPUs (AMD EPYC).", "r²SCAN+rVV10 relaxation of a slab in our DFT code, 8 runs (80 to 176 atoms): 113 to 2,580 s each on 16 vCPUs (AMD EPYC).", "r²SCAN+rVV10 single point of a slab in our DFT code, 3 runs (176 atoms): 415 to 432 s each on 60 vCPUs (AMD EPYC).", "r²SCAN+rVV10 single point of a slab in our DFT code, 4 runs (80 to 96 atoms): 162 to 251 s each on 16 vCPUs (AMD EPYC, Intel Xeon)."]}